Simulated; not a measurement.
{"material": "Cmce CoGe₂(110) on P4₂/mbc PdSe(001)", "family": "metals on semiconductors and insulators", "design": {"substrate": "PdSe", "film": "CoGe2", "fit": 1}, "method": "One abrupt interface between two stoichiometric slabs in vacuum, at 0 K, with the film strained to the substrate. Indices are on the axes of each space group's standard setting. Each crystal was relaxed beforehand in r²SCAN+rVV10 in VASP. The learned potential PET-MAD ranked its faces and endings, and with D3 chose the arrangement, and but for magnetic metals and some other magnets set the film's thinning and inner displacements and each slab's far face, which DFT holds as they are. r²SCAN+rVV10 in our DFT code (PAW, 480 eV, dipole correction) relaxed up to 6 Å on each side of the interface, and the same atoms of each slab alone, for up to three pairs of endings. The values are those of the pair with the highest work of separation less the cost of its two cuts, which is the potential's less what the bare slabs gain in DFT. Band edges are those of the unstrained bulk crystals in HSE06, plus any spin–orbit shift from r²SCAN in VASP, lined up by the atoms' potentials in each slab's middle, and followed to the interface along any field there.", "check_against_measurements": {"summary": "The barriers were compared with published measurements on 249 pairs, whatever face was measured and with a pair's two barriers related by its measured gap, and were 0.45 eV off for electrons and 0.53 for holes (root mean square), with the largest misses on wide gaps. Their differences between two substrates under one metal beat predicting none, though for electrons only narrowly without the gaps of over 5 eV, but those between two metals on one substrate didn't: they were 0.44 eV off against 0.38, though 70% of those measured at 0.2 eV or more had the right sign. The works were compared with those of 62 pairs, mostly from liquid drops on ceramics or glass and then raised by 28% (the median by which the solid metals' calculated surface energies exceed their liquids' measured surface tensions), and were 0.76 J/m² too high on average, most of all on nitrides, SiC and diamond, and their differences were worse than predicting none (1.04 against 0.54 J/m²). The dipole is unchecked. Where two metals' barriers were calculated to differ by 0.65 eV or more, the measured difference was typically a third of that, so a ranking of metals is the calculation's, and may not hold in real contacts. The 25 electron barriers that were calculated at 0.6 eV or less, with 1.5 eV or more for holes, were 0.5 eV too low on average. About a fifth of the library was added after this comparison: most of its magnets, ordered alloys and semimetals, every crystal of over 24 atoms, and those with Pr, Nd or a noble gas. Eleven electron barriers with those metals, seven of them Cr's, were then 0.77 eV off, or 0.43 without Cr on BN, which was 2.2 eV too low. Three more were stopped unfinished.", "properties": {"electron barrier": {"bar": "missed, with an error in a change of substrate of 0.63 eV, against a bar of 0.40 and 1.31 for predicting no change", "least_change_taken_as_resolved": "0.65 eV"}, "hole barrier": {"bar": "missed, with an error in a change of substrate of 0.80 eV, against a bar of 0.40 and 1.71 for predicting no change", "least_change_taken_as_resolved": "0.8 eV"}}, "failed": {"a barrier's change between two metals on one substrate": "an error of 0.44 eV, against a bar of 0.40 and 0.38 for predicting no change", "work of separation": "an error in a change of 1.04 J/m², against a bar of 0.45 and 0.54 for predicting no change"}}, "known_limit": "Against measurements of liquid metals on crystals with a gap, this method's works of separation did worse than predicting no change. They are those of ideal, clean faces, and can be many times the measured ones, above all on diamond, SiC and nitrides.", "warnings": ["Only those faces of PdSe that have small cells were tried, so it may have one of lower energy.", "Nothing tests how far the two crystals would react in time, or whether this interface could be grown. Other faces, endings or oxygen contents can give very different values."], "caution": "Some of these results are doubtful; see the notes after them.", "substrate": {"formula": "PdSe", "space_group": "P4_2/mbc", "lattice_lengths_A": [11.649, 11.649, 7.026], "face": "(001)", "cells_in_the_ending": 1, "outer_planes_before_relaxing": "Pd₄, Pd₄Se₈ at 1.7 Å, Se₄ at 1.9 Å (the cut goes through a plane of Pd₈, and leaves it partly filled, with Pd₄)", "on_the_relaxed_bare_face": "each element's outermost atom lies at a depth of 0.0 Å for Se and 0.1 Å for Pd", "hse06_gap_eV": 0.91, "r2scan_rvv10_gap_without_spin_orbit_coupling_eV": 0.36, "spin_orbit_coupling_included": true, "bare_ionisation_energy_eV": 6.0, "bare_electron_affinity_eV": 5.1}, "film": {"formula": "CoGe2", "space_group": "Cmce", "lattice_lengths_A": [10.748, 5.582, 5.584], "face": "(110)", "cells_in_the_ending": 1, "outer_planes_before_relaxing": "Co, Ge₂ at 0.6 Å, CoGe at 1.3 Å, CoGe at 2.4 Å", "on_the_relaxed_bare_face": "each element's outermost atom lies at a depth of 0.0 Å for Co and 0.3 Å for Ge", "note": "The lattice lengths are the unstrained crystal's, and the bare levels the strained film's.", "bare_work_function_eV": 4.63}, "fit": "4 cells of CoGe₂(110) on 1 of PdSe(001), with [001] along [100], in 135.7 Å² and 288 atoms; the film is strained by +4.3% and −3.8% in the plane and +0.4% along its normal", "values": {"electron_barrier_eV": 0.19, "hole_barrier_eV": 0.72, "work_of_separation_J_per_m2": 1.98, "shortest_distance_across_A": 2.29, "interface_dipole_eV": -0.66}, "standard_errors": {"electron_barrier_eV": 0.2, "hole_barrier_eV": 0.2, "interface_dipole_eV": 0.2}, "definitions": {"electron_barrier_eV": "The substrate's conduction edge less the Fermi level.", "hole_barrier_eV": "The Fermi level less the substrate's valence edge.", "work_of_separation_J_per_m2": "The energy to part the interface into two relaxed slabs, with the film still strained.", "shortest_distance_across_A": "The shortest distance between an atom of the substrate and one of the film.", "interface_dipole_eV": "How far joining raises the film's levels against the substrate's, from where a common vacuum level puts them.", "standard_errors": "Rough allowances for tied endings, a field in a slab, charge in r²SCAN's bands or a semimetal's gap on the k-mesh. They aren't statistical, and leave out the method's own error."}, "search": ["the learned potential PET-MAD, with D3's dispersion, relaxed 96 placings of 3 pairs of endings, and has a work of separation of 2.07 J/m² for this one", "PdSe ends, before relaxing and in one cell of its face, in Pd₄, Pd₄Se₈ at 1.7 Å, Se₄ at 1.9 Å (the cut goes through a plane of Pd₈, and leaves it partly filled, with Pd₄)", "CoGe₂ ends, before relaxing and in one cell of its face, in Co, Ge₂ at 0.6 Å, CoGe at 1.3 Å, CoGe at 2.4 Å"], "other_endings": ["in the same DFT with CoGe₂ ending in CoGe, Ge₂ at 0.8 Å, CoGe at 1.5 Å, CoGe at 2.6 Å, which ranks 0.08 J/m² behind: electron barrier 0.15 eV, hole barrier 0.76 eV, dipole −0.59 eV and work of separation 1.77 J/m², with a bare work function of 4.65 eV for CoGe₂ and Co–Se nearest across (its joined cell's furthest atom, of Pd, moved 2.32 Å; less sure, for charge in r²SCAN's own bands, states deep in a bare slab's gap, a rearranged joined cell and a rearranged bare slab)", "in the same DFT with CoGe₂ ending in Ge, CoGe at 1.0 Å, Ge₂ at 1.7 Å, CoGe at 2.4 Å, which ranks 0.48 J/m² behind: electron barrier 0.14 eV, hole barrier 0.76 eV, dipole −0.59 eV and work of separation 1.52 J/m², with a bare work function of 4.65 eV for CoGe₂ and Ge–Se nearest across (its joined cell's furthest atom, of Ge, moved 2.66 Å; less sure, for charge in r²SCAN's own bands, states deep in a bare slab's gap, a rearranged joined cell, a rearranged bare slab and the start of a reaction or of mixing)"], "bonding": "shortest distance across 2.29 Å (Co–Se, the film's atom first); contacts within 1.17 times their covalent radii and 0.7 Å of both atoms' shortest: Co–Se 7.4 per nm² at 2.29–2.57 Å, Ge–Pd 7.4 per nm² at 2.39–2.73 Å, Ge–Se 2.2 per nm² at 2.45–2.61 Å, Co–Pd 5.9 per nm² at 2.60–2.87 Å", "structure": {"cell_A": [[11.649, 0.0, 0.0], [0.0, 11.649, 0.0], [0.0, 0.0, 50.4]], "symbols": "Pd Pd Pd Pd Se Se Se Se Pd Pd Pd Pd Se Se Se Se Se Se Se Se Pd Pd Pd Pd Pd Pd Pd Pd Se Se Se Se Pd Pd Pd Pd Se Se Se Se Se Se Se Se Pd Pd Pd Pd Pd Pd Pd Pd Se Se Se Se Pd Pd Pd Pd Se Se Se Se Se Se Se Se Pd Pd Pd Pd Pd Pd Pd Pd Se Se Se Se Pd Pd Pd Pd Se Se Se Se Se Se Se Se Pd Pd Pd Pd Pd Pd Pd Pd Se Se Se Se Pd Pd Pd Pd Se Se Se Se Se Se Se Se Pd Pd Pd Pd Pd Pd Pd Pd Se Se Se Se Pd Pd Pd Pd Se Se Se Se Se Se Se Se Pd Pd Pd Pd Pd Pd Pd Pd Se Se Se Se Pd Pd Pd Pd Se Se Se Se Se Se Se Se Pd Pd Pd Pd Ge Ge Co Ge Ge Co Ge Ge Co Ge Ge Co Ge Ge Co Ge Ge Co Ge Ge Co Ge Ge Co Ge Ge Co Ge Ge Co Ge Ge Co Ge Ge Co Ge Ge Co Ge Ge Co Ge Ge Co Ge Ge Co Ge Ge Co Ge Ge Co Ge Ge Co Ge Ge Co Ge Ge Co Ge Ge Co Ge Ge Co Ge Ge Co Ge Ge Co Ge Ge Co Ge Ge Co Ge Ge Co Ge Ge Co Ge Ge Co Ge Ge Co Ge Ge Co Ge Ge Co Ge Ge Co Ge Ge Co Ge Ge Co Ge Ge Co Ge Ge Co Ge Ge Co Ge Ge Co", "substrate_atoms": 168, "positions_from_the_learned_potential_A": [[1.31, 11.26, 7.19], [10.36, 0.35, 7.18], [3.19, 8.98, 7.55], [8.45, 2.61, 7.54], [9.54, 10.09, 8.34], [2.1, 1.54, 8.34], [7.83, 4.78, 8.3], [3.82, 6.82, 8.32], [1.35, 7.05, 8.55], [7.15, 10.22, 8.63], [10.29, 4.55, 8.53], [4.48, 1.41, 8.65], [4.73, 10.58, 8.45], [10.53, 6.95, 8.27], [6.91, 1.04, 8.48], [1.12, 4.65, 8.26], [1.15, 9.5, 8.73], [10.49, 2.1, 8.72], [4.58, 3.84, 8.58], [7.07, 7.78, 8.58], [11.02, 10.09, 10.3], [0.62, 1.55, 10.3], [5.3, 7.3, 10.22], [6.36, 4.33, 10.22], [8.98, 7.45, 10.13], [2.67, 4.2, 10.13], [3.09, 9.99, 10.22], [8.55, 1.65, 10.23], [10.39, 2.06, 11.84], [1.26, 9.58, 11.83], [7.14, 7.87, 11.76], [4.52, 3.78, 11.76], [10.33, 4.51, 11.98], [4.52, 1.33, 11.93], [1.32, 7.13, 11.98], [7.12, 10.32, 11.94], [6.96, 1.12, 11.96], [1.12, 4.69, 11.94], [4.68, 10.52, 11.95], [10.53, 6.96, 11.94], [2.11, 1.28, 12.18], [9.54, 10.37, 12.18], [3.77, 7.1, 12.15], [7.88, 4.55, 12.15], [1.51, 11.12, 13.72], [10.14, 0.53, 13.72], [7.34, 6.35, 13.72], [4.31, 5.3, 13.72], [4.16, 8.95, 13.72], [7.48, 2.7, 13.72], [9.99, 8.52, 13.72], [1.66, 3.13, 13.72], [9.59, 10.37, 15.3], [2.06, 1.28, 15.3], [7.89, 4.54, 15.3], [3.76, 7.1, 15.3], [1.31, 7.14, 15.47], [7.14, 10.33, 15.47], [10.33, 4.51, 15.47], [4.51, 1.31, 15.47], [4.7, 10.52, 15.47], [10.52, 6.95, 15.47], [6.95, 1.12, 15.47], [1.12, 4.7, 15.47], [1.28, 9.59, 15.65], [10.37, 2.06, 15.65], [4.54, 3.76, 15.65], [7.1, 7.89, 15.65], [11.12, 10.14, 17.23], [0.53, 1.51, 17.23], [5.3, 7.34, 17.23], [6.35, 4.31, 17.23], [8.95, 7.48, 17.23], [2.7, 4.16, 17.23], [3.13, 9.99, 17.23], [8.52, 1.66, 17.23], [10.37, 2.06, 18.81], [1.28, 9.59, 18.81], [7.1, 7.89, 18.81], [4.54, 3.76, 18.81], [10.33, 4.51, 18.99], [4.51, 1.31, 18.99], [1.31, 7.14, 18.99], [7.14, 10.33, 18.99], [6.95, 1.12, 18.99], [1.12, 4.7, 18.99], [4.7, 10.52, 18.99], [10.52, 6.95, 18.99], [2.06, 1.28, 19.16], [9.59, 10.37, 19.16], [3.76, 7.1, 19.16], [7.89, 4.54, 19.16], [1.51, 11.12, 20.74], [10.14, 0.53, 20.74], [7.34, 6.35, 20.74], [4.31, 5.3, 20.74], [4.16, 8.95, 20.74], [7.48, 2.7, 20.74], [9.99, 8.52, 20.74], [1.66, 3.13, 20.74], [9.59, 10.37, 22.32], [2.06, 1.28, 22.32], [7.89, 4.54, 22.32], [3.76, 7.1, 22.32], [1.31, 7.14, 22.5], [7.14, 10.33, 22.5], [10.33, 4.51, 22.5], [4.51, 1.31, 22.5], [4.7, 10.52, 22.5], [10.52, 6.95, 22.5], [6.95, 1.12, 22.5], [1.12, 4.7, 22.5], [1.28, 9.59, 22.67], [10.37, 2.06, 22.67], [4.54, 3.76, 22.67], [7.1, 7.89, 22.67], [11.12, 10.14, 24.25], [0.53, 1.51, 24.25], [5.3, 7.34, 24.25], [6.35, 4.31, 24.25], [8.95, 7.48, 24.25], [2.7, 4.16, 24.25], [3.13, 9.99, 24.25], [8.52, 1.66, 24.25], [10.36, 2.09, 25.83], [1.26, 9.51, 25.77], [7.11, 7.91, 25.78], [4.54, 3.77, 25.8], [10.31, 4.53, 25.96], [4.44, 1.29, 25.94], [1.27, 7.09, 26.03], [7.1, 10.33, 25.97], [6.92, 1.14, 25.9], [1.1, 4.63, 26.08], [4.64, 10.44, 26.07], [10.46, 6.98, 26.19], [2.02, 1.21, 26.21], [9.56, 10.37, 26.21], [3.73, 7.12, 26.11], [7.89, 4.56, 26.16], [1.3, 10.98, 27.7], [9.62, 0.74, 27.71], [7.39, 6.47, 27.69], [4.32, 5.35, 27.7], [3.93, 8.84, 27.85], [7.34, 2.67, 27.77], [9.56, 8.53, 28.05], [1.31, 2.9, 27.88], [8.51, 10.72, 29.17], [1.64, 0.93, 29.49], [7.9, 4.68, 29.26], [3.01, 6.77, 29.33], [0.67, 6.53, 30.32], [6.16, 10.35, 28.73], [9.55, 2.83, 29.72], [4.01, 1.52, 30.31], [4.07, 10.2, 30.06], [9.86, 7.01, 30.49], [5.58, 1.08, 28.48], [0.09, 4.11, 29.63], [11.37, 9.75, 29.18], [10.41, 0.89, 31.02], [3.34, 3.82, 29.33], [6.65, 8.03, 29.49], [5.03, 6.59, 30.81], [5.7, 3.89, 30.03], [1.89, 9.01, 29.75], [7.02, 1.37, 30.49], [10.21, 6.53, 43.22], [1.1, 6.83, 42.66], [8.7, 8.27, 42.25], [10.1, 10.11, 41.87], [1.41, 10.1, 41.84], [8.66, 0.27, 41.1], [10.66, 7.58, 40.98], [1.92, 8.07, 40.08], [11.6, 9.51, 39.92], [10.1, 11.28, 39.33], [1.4, 11.33, 39.31], [11.55, 7.32, 38.72], [9.58, 8.79, 38.52], [0.84, 9.28, 37.62], [8.67, 10.75, 37.42], [10.14, 6.73, 36.84], [1.34, 6.75, 36.84], [8.68, 8.55, 36.26], [10.66, 10.02, 36.07], [1.96, 10.56, 35.1], [11.56, 0.34, 34.94], [10.12, 8.01, 34.38], [1.41, 8.0, 34.4], [11.57, 9.82, 33.7], [9.55, 11.24, 33.68], [0.71, 0.23, 32.67], [8.74, 7.4, 32.55], [10.21, 9.28, 31.86], [1.58, 9.31, 32.12], [8.71, 11.03, 31.41], [10.21, 0.7, 43.22], [1.1, 1.01, 42.66], [8.7, 2.44, 42.25], [10.1, 4.29, 41.87], [1.41, 4.28, 41.84], [8.66, 6.09, 41.1], [10.66, 1.76, 40.98], [1.92, 2.24, 40.08], [11.6, 3.69, 39.92], [10.1, 5.46, 39.33], [1.4, 5.5, 39.31], [11.55, 1.49, 38.72], [9.58, 2.97, 38.52], [0.84, 3.46, 37.62], [8.67, 4.93, 37.42], [10.14, 0.9, 36.84], [1.34, 0.93, 36.84], [8.67, 2.74, 36.27], [10.66, 4.22, 36.06], [1.96, 4.72, 35.13], [11.6, 6.19, 34.92], [10.11, 2.15, 34.44], [1.37, 2.22, 34.41], [11.56, 4.03, 33.72], [9.56, 5.51, 33.66], [0.96, 5.88, 32.65], [8.73, 1.56, 32.58], [10.0, 3.48, 32.11], [1.33, 3.41, 31.81], [8.6, 5.2, 31.39], [4.38, 6.53, 43.22], [6.92, 6.83, 42.66], [2.88, 8.27, 42.25], [4.28, 10.11, 41.87], [7.23, 10.1, 41.84], [2.84, 0.27, 41.1], [4.84, 7.58, 40.98], [7.74, 8.07, 40.08], [5.78, 9.51, 39.92], [4.28, 11.28, 39.33], [7.22, 11.33, 39.31], [5.72, 7.32, 38.72], [3.76, 8.79, 38.52], [6.67, 9.28, 37.62], [2.84, 10.75, 37.42], [4.31, 6.73, 36.84], [7.17, 6.75, 36.84], [2.84, 8.57, 36.25], [4.83, 10.05, 36.02], [7.7, 10.49, 35.15], [5.78, 0.32, 34.88], [4.26, 7.97, 34.44], [7.25, 8.0, 34.34], [5.73, 9.82, 33.63], [3.74, 11.25, 33.37], [6.73, 0.1, 32.59], [2.81, 7.37, 32.5], [4.64, 8.71, 31.92], [7.41, 9.15, 31.84], [2.45, 11.29, 31.25], [4.38, 0.7, 43.22], [6.92, 1.01, 42.66], [2.88, 2.44, 42.25], [4.28, 4.29, 41.87], [7.23, 4.28, 41.84], [2.84, 6.09, 41.1], [4.84, 1.76, 40.98], [7.74, 2.24, 40.08], [5.78, 3.69, 39.92], [4.28, 5.46, 39.33], [7.22, 5.5, 39.31], [5.72, 1.49, 38.72], [3.76, 2.97, 38.52], [6.67, 3.46, 37.62], [2.84, 4.93, 37.42], [4.31, 0.9, 36.84], [7.17, 0.93, 36.84], [2.84, 2.73, 36.27], [4.82, 4.2, 36.07], [7.74, 4.71, 35.15], [5.77, 6.18, 34.91], [4.24, 2.09, 34.39], [7.23, 2.15, 34.41], [5.75, 3.97, 33.81], [3.79, 5.47, 33.53], [6.67, 6.02, 32.55], [2.69, 1.64, 32.57], [4.25, 3.33, 32.07], [7.21, 3.35, 32.04], [2.89, 5.14, 31.26]], "relaxed_positions_A": [[1.31, 11.26, 7.19], [10.36, 0.35, 7.18], [3.19, 8.98, 7.55], [8.45, 2.61, 7.54], [9.54, 10.09, 8.34], [2.1, 1.54, 8.34], [7.83, 4.78, 8.3], [3.82, 6.82, 8.32], [1.35, 7.05, 8.55], [7.15, 10.22, 8.63], [10.29, 4.55, 8.53], [4.48, 1.41, 8.65], [4.73, 10.58, 8.45], [10.53, 6.95, 8.27], [6.91, 1.04, 8.48], [1.12, 4.65, 8.26], [1.15, 9.5, 8.73], [10.49, 2.1, 8.72], [4.58, 3.84, 8.58], [7.07, 7.78, 8.58], [11.02, 10.09, 10.3], [0.62, 1.55, 10.3], [5.3, 7.3, 10.22], [6.36, 4.33, 10.22], [8.98, 7.45, 10.13], [2.67, 4.2, 10.13], [3.09, 9.99, 10.22], [8.55, 1.65, 10.23], [10.39, 2.06, 11.84], [1.26, 9.58, 11.83], [7.14, 7.87, 11.76], [4.52, 3.78, 11.76], [10.33, 4.51, 11.98], [4.52, 1.33, 11.93], [1.32, 7.13, 11.98], [7.12, 10.32, 11.94], [6.96, 1.12, 11.96], [1.12, 4.69, 11.94], [4.68, 10.52, 11.95], [10.53, 6.96, 11.94], [2.11, 1.28, 12.18], [9.54, 10.37, 12.18], [3.77, 7.1, 12.15], [7.88, 4.55, 12.15], [1.51, 11.12, 13.72], [10.14, 0.53, 13.72], [7.34, 6.35, 13.72], [4.31, 5.3, 13.72], [4.16, 8.95, 13.72], [7.48, 2.7, 13.72], [9.99, 8.52, 13.72], [1.66, 3.13, 13.72], [9.59, 10.37, 15.3], [2.06, 1.28, 15.3], [7.89, 4.54, 15.3], [3.76, 7.1, 15.3], [1.31, 7.14, 15.47], [7.14, 10.33, 15.47], [10.33, 4.51, 15.47], [4.51, 1.31, 15.47], [4.7, 10.52, 15.47], [10.52, 6.95, 15.47], [6.95, 1.12, 15.47], [1.12, 4.7, 15.47], [1.28, 9.59, 15.65], [10.37, 2.06, 15.65], [4.54, 3.76, 15.65], [7.1, 7.89, 15.65], [11.12, 10.14, 17.23], [0.53, 1.51, 17.23], [5.3, 7.34, 17.23], [6.35, 4.31, 17.23], [8.95, 7.48, 17.23], [2.7, 4.16, 17.23], [3.13, 9.99, 17.23], [8.52, 1.66, 17.23], [10.37, 2.06, 18.81], [1.28, 9.59, 18.81], [7.1, 7.89, 18.81], [4.54, 3.76, 18.81], [10.33, 4.51, 18.99], [4.51, 1.31, 18.99], [1.31, 7.14, 18.99], [7.14, 10.33, 18.99], [6.95, 1.12, 18.99], [1.12, 4.7, 18.99], [4.7, 10.52, 18.99], [10.52, 6.95, 18.99], [2.06, 1.28, 19.16], [9.59, 10.37, 19.16], [3.76, 7.1, 19.16], [7.89, 4.54, 19.16], [1.51, 11.12, 20.74], [10.14, 0.53, 20.74], [7.34, 6.35, 20.74], [4.31, 5.3, 20.74], [4.16, 8.95, 20.74], [7.48, 2.7, 20.74], [9.99, 8.52, 20.74], [1.66, 3.13, 20.74], [9.59, 10.37, 22.32], [2.06, 1.28, 22.32], [7.89, 4.54, 22.32], [3.76, 7.1, 22.32], [1.31, 7.14, 22.5], [7.14, 10.33, 22.5], [10.33, 4.51, 22.5], [4.51, 1.31, 22.5], [4.7, 10.52, 22.5], [10.52, 6.95, 22.5], [6.95, 1.12, 22.5], [1.12, 4.7, 22.5], [1.28, 9.59, 22.67], [10.37, 2.06, 22.67], [4.54, 3.76, 22.67], [7.1, 7.89, 22.67], [11.12, 10.14, 24.25], [0.53, 1.51, 24.25], [5.3, 7.34, 24.25], [6.35, 4.31, 24.25], [8.95, 7.48, 24.25], [2.7, 4.16, 24.25], [3.13, 9.99, 24.25], [8.52, 1.66, 24.25], [10.36, 2.08, 25.83], [1.25, 9.5, 25.78], [7.1, 7.91, 25.76], [4.55, 3.75, 25.81], [10.33, 4.53, 25.94], [4.45, 1.29, 25.92], [1.26, 7.07, 26.03], [7.09, 10.34, 25.91], [6.91, 1.14, 25.89], [1.12, 4.61, 26.11], [4.63, 10.45, 26.09], [10.45, 6.98, 26.2], [2.03, 1.19, 26.22], [9.54, 10.38, 26.2], [3.73, 7.09, 26.11], [7.9, 4.51, 26.11], [1.32, 10.95, 27.73], [9.66, 0.72, 27.74], [7.37, 6.4, 27.63], [4.38, 5.34, 27.73], [3.96, 8.82, 27.89], [7.37, 2.65, 27.79], [9.52, 8.51, 28.09], [1.42, 2.89, 27.92], [8.55, 10.69, 29.19], [1.74, 0.91, 29.5], [8.15, 4.64, 29.14], [3.01, 6.76, 29.3], [0.68, 6.48, 30.33], [6.23, 10.25, 28.63], [9.67, 2.8, 29.74], [4.14, 1.52, 30.43], [4.15, 10.21, 30.08], [9.88, 6.95, 30.5], [5.7, 1.0, 28.58], [0.2, 4.07, 29.66], [11.42, 9.63, 29.25], [10.47, 0.86, 31.02], [3.52, 3.79, 29.44], [6.7, 7.95, 29.41], [5.04, 6.6, 30.84], [5.91, 4.03, 30.01], [1.97, 8.97, 29.89], [7.04, 1.45, 30.58], [10.23, 6.61, 43.29], [1.12, 6.92, 42.72], [8.73, 8.35, 42.32], [10.13, 10.2, 41.94], [1.43, 10.19, 41.91], [8.69, 0.36, 41.16], [10.69, 7.67, 41.04], [1.95, 8.15, 40.14], [11.63, 9.6, 39.99], [10.13, 11.37, 39.39], [1.42, 11.41, 39.38], [11.58, 7.4, 38.79], [9.61, 8.88, 38.59], [0.87, 9.37, 37.68], [8.7, 10.84, 37.48], [10.16, 6.82, 36.9], [1.37, 6.84, 36.9], [8.7, 8.66, 36.31], [10.7, 10.11, 36.13], [1.99, 10.63, 35.13], [11.59, 0.4, 34.97], [10.15, 8.07, 34.42], [1.43, 8.05, 34.45], [11.58, 9.9, 33.76], [9.58, 11.33, 33.73], [0.76, 0.29, 32.68], [8.81, 7.47, 32.49], [10.21, 9.36, 31.92], [1.59, 9.38, 32.21], [8.69, 11.08, 31.43], [10.23, 0.79, 43.29], [1.12, 1.1, 42.72], [8.73, 2.53, 42.32], [10.13, 4.38, 41.94], [1.43, 4.36, 41.91], [8.69, 6.18, 41.16], [10.69, 1.85, 41.04], [1.95, 2.33, 40.14], [11.63, 3.77, 39.99], [10.13, 5.55, 39.39], [1.42, 5.59, 39.38], [11.58, 1.58, 38.79], [9.61, 3.05, 38.59], [0.87, 3.54, 37.68], [8.7, 5.02, 37.48], [10.16, 0.99, 36.9], [1.37, 1.01, 36.9], [8.7, 2.85, 36.32], [10.7, 4.31, 36.11], [2.0, 4.8, 35.17], [11.62, 6.23, 34.94], [10.14, 2.22, 34.48], [1.38, 2.29, 34.48], [11.56, 4.09, 33.73], [9.59, 5.59, 33.66], [0.97, 5.94, 32.68], [8.77, 1.61, 32.59], [9.99, 3.55, 32.12], [1.37, 3.44, 31.9], [8.5, 5.22, 31.38], [4.41, 6.61, 43.29], [6.95, 6.92, 42.72], [2.9, 8.35, 42.32], [4.3, 10.2, 41.94], [7.26, 10.19, 41.91], [2.87, 0.36, 41.16], [4.87, 7.67, 41.04], [7.77, 8.15, 40.14], [5.81, 9.6, 39.99], [4.3, 11.37, 39.39], [7.25, 11.41, 39.38], [5.75, 7.4, 38.79], [3.78, 8.88, 38.59], [6.69, 9.37, 37.68], [2.87, 10.84, 37.48], [4.34, 6.82, 36.9], [7.19, 6.84, 36.9], [2.86, 8.67, 36.29], [4.86, 10.14, 36.08], [7.74, 10.58, 35.22], [5.8, 0.36, 34.88], [4.28, 8.03, 34.49], [7.31, 8.06, 34.41], [5.75, 9.85, 33.66], [3.79, 11.31, 33.4], [6.74, 0.16, 32.63], [2.82, 7.42, 32.47], [4.67, 8.73, 31.96], [7.41, 9.21, 31.95], [2.54, 11.3, 31.3], [4.41, 0.79, 43.29], [6.95, 1.1, 42.72], [2.9, 2.53, 42.32], [4.3, 4.38, 41.94], [7.26, 4.36, 41.91], [2.87, 6.18, 41.16], [4.87, 1.85, 41.04], [7.77, 2.33, 40.14], [5.81, 3.77, 39.99], [4.3, 5.55, 39.39], [7.25, 5.59, 39.38], [5.75, 1.58, 38.79], [3.78, 3.05, 38.59], [6.69, 3.54, 37.68], [2.87, 5.02, 37.48], [4.34, 0.99, 36.9], [7.19, 1.01, 36.9], [2.87, 2.83, 36.32], [4.86, 4.3, 36.14], [7.77, 4.8, 35.19], [5.8, 6.23, 34.91], [4.26, 2.15, 34.46], [7.28, 2.19, 34.48], [5.76, 4.0, 33.89], [3.85, 5.56, 33.54], [6.69, 6.1, 32.61], [2.71, 1.68, 32.63], [4.3, 3.37, 32.11], [7.2, 3.4, 32.13], [2.93, 5.17, 31.32]], "largest_force_eV_per_A": 0.06}, "notes_on_the_results": {"warnings": ["Alone, the slab of PdSe has states deep in its gap, as a face that isn't fully reconstructed does. Its bare levels, the dipole and the work may therefore be far from a real surface's, and so may the line-up where the crystals hardly bond.", "The Fermi level has reached r²SCAN's own conduction band, whose carriers hold it back, so the barriers are less sure. The edges are read just behind the relaxed atoms.", "The joined cell has rearranged, moving an atom of Pd in PdSe by 2.1 Å, and another search could end elsewhere.", "The crystals have begun to react or mix, and the values include that. These atoms have lost at least half of their shortest bonds to their own crystal, and are bonded to the other: 1 Se of PdSe (from Pd to Co) and 1 Pd of PdSe (from Se to Ge).", "Alone, the slab of PdSe has rearranged, moving an atom of Pd by 2.6 Å. Its bare levels are that slab's, and the work is measured against it."]}, "run_times": ["structure search with the learned potential PET-MAD and D3 (288 atoms): 1,094 s on 16 vCPUs (Intel Xeon).", "r²SCAN+rVV10 potentials and edges of a bulk crystal in our DFT code (48 atoms): 15 s on 16 vCPUs (AMD EPYC).", "HSE06 band edges of a bulk crystal in our DFT code (48 atoms): 32 s on 60 vCPUs (AMD EPYC).", "r²SCAN+rVV10 relaxation of a slab in our DFT code, 3 runs (288 atoms): 1,530 to 1,749 s each on 60 vCPUs (AMD EPYC, Intel Xeon).", "r²SCAN+rVV10 single point of a slab in our DFT code, 3 runs (288 atoms): 314 to 366 s each on 60 vCPUs (AMD EPYC).", "r²SCAN+rVV10 relaxation of a slab in our DFT code, 4 runs (120 to 168 atoms): 569 to 2,003 s each on 16 vCPUs (Intel Xeon).", "r²SCAN+rVV10 single point of a slab in our DFT code, 4 runs (120 to 168 atoms): 53 to 361 s each on 16 vCPUs (AMD EPYC, Intel Xeon).", "r²SCAN+rVV10 relaxation of a slab in our DFT code, with no result as it stopped with an error, 6 runs: 588 to 986 s each on 16 vCPUs (Intel Xeon).", "r²SCAN+rVV10 single point of a slab in our DFT code, with no result as it stopped with an error, 6 runs: 647 to 1,479 s each on 16 vCPUs (Intel Xeon)."]}